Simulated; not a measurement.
{"formula": "Cs2CeTe3O12", "space_group": "R-3m", "property": "orbital make-up of the electronic states", "method": {"name": "r²SCAN, with Löwdin's projections of the states", "program": "our DFT code", "known_error": "In our tests on 61 crystals, our DFT code and VASP agreed within 0.05 eV on a centre and 1 point on a share nine times in ten, but another choice of orbitals often changes a share by 10 to 60% of itself, and typically moves a centre by 0.1 eV, or by 0.3 for an early metal's d and 0.7 for a metal's p."}, "notes": ["Our DFT code projects the states on free atoms' orbitals, made orthogonal by Löwdin's method, and our own script averages over energy, so counts and shares are approximate.", "A shell's centre is the mean energy of the middle 80% of its filled states, over all its element's atoms, and its marks are the means around their 10% and 90% points. Its count includes its share of the bonds, so a formally empty shell has one too.", "What a shell has below the lowest energy that is counted, as in the 2s bands of N, O and F, is left out, so its count can be short.", "Energies are from the valence-band top, and states are counted down to −12 eV, or −17 for Cs 5p and Te 5s. A shell may have gaps between its marks, so its centre is a mean and needn't be a level. Weight in a distant band can pull a mark far out, and the centre too.", "The shares of the highest filled and the lowest empty state are means over any states that are degenerate with them. Those within 0.3 eV can differ, since a flatter band nearby can outweigh that state.", "The rest of the states lies in shells that aren't named, such as most elements' outer s, or in no orbital, as between the atoms. Most metals' empty p shells aren't projected on, so their neighbours' counts and shares take in part of that weight.", "The empty d shell of Cs isn't projected on, so the other atoms' shares take in part of that weight.", "The d shell of Ce is wide enough to take in part of the neighbours' states, so its weight in the filled states can be too high.", "These states are calculated without spin–orbit coupling, which would split Ce 4f, Cs 5p and Te 5p.", "The remaining notes are on the crystal's structure and ground state.", "The gap in r²SCAN is typically 20 to 30% too narrow, by our tests."], "structure": {"cell": {"a": 7.288, "c": 19.26}, "sites": [["Cs", "6c", 0, 0, 0.3808], ["Ce", "3a", 0, 0, 0], ["Te", "9d", 0.5, 0, 0.5], ["O", "18h", 0.1311, 0.8689, 0.1837], ["O", "18h", 0.1387, 0.8613, 0.9292]], "relaxed_in": "r²SCAN", "starting_structure": "a guess, made by putting other elements into another crystal's structure, and relaxing or resizing it with learned potentials"}, "values": {"filled_shells": {"Cs 5p": {"electrons_per_atom": 6.0, "centre_eV": -6.06, "lower_mark_eV": -6.2, "upper_mark_eV": -5.4}, "Ce 5d": {"electrons_per_atom": 1.5, "centre_eV": -2.89, "lower_mark_eV": -6.2, "upper_mark_eV": -0.9}, "Ce 4f": {"electrons_per_atom": 0.9, "centre_eV": -1.19, "lower_mark_eV": -3.4, "upper_mark_eV": -0.4}, "Te 5s": {"electrons_per_atom": 0.7, "centre_eV": -9.59, "lower_mark_eV": -12.1, "upper_mark_eV": -6.0}, "Te 5p": {"electrons_per_atom": 1.2, "centre_eV": -5.5, "lower_mark_eV": -8.2, "upper_mark_eV": -3.2}, "O 2p": {"electrons_per_atom": 5.0, "centre_eV": -2.13, "lower_mark_eV": -5.9, "upper_mark_eV": -0.5}}, "shares_within_0.3_eV_of_the_valence_band_top_percent": {"O 2p": 94, "Ce 4f": 2, "Ce 5d": 1, "the rest": 2}, "shares_within_0.3_eV_of_the_conduction_band_bottom_percent": {"Ce 4f": 93, "O 2p": 3, "Te 5s": 2, "the rest": 1}, "shares_of_the_highest_filled_state_percent": {"O 2p": 95, "Ce 4f": 2, "the rest": 3}, "shares_of_the_lowest_empty_state_percent": {"Ce 4f": 68, "O 2p": 14, "Te 5s": 13, "the rest": 5}}, "ground_state": {"method": "r²SCAN", "program": "our DFT code", "energy_above_hull_meV_per_atom": 0, "magnetic_order": "none"}, "notes_on_the_results": {"notes": ["The highest energy at which Cs 5p holds most of the states is −5.82 eV, with no empty range between that and the next filled states."]}, "run_times": {"this_property": ["Our DFT code, r²SCAN single point with density of states (18 atoms, 5×5×5 k-mesh, 10×10×10 k-mesh for the density of states): 17 s on 16 vCPUs (AMD EPYC)."]}}